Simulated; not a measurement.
{"formula": "Cs2BaCd2O4", "space_group": "C2/m", "property": "effective masses", "method": {"name": "r²SCAN without spin–orbit coupling or phonons, as the bare bands' conductivity masses, averaged over each edge's carriers at 300 K", "program": "The DFT code and BoltzTraP2 26.3.1", "known_error": "We have no test on bands as narrow as its holes', whose masses depend strongly on the functional, and whose real carriers often hop as small polarons, while in our tests the electrons' masses of 12 semiconductors were 8% off HSE06's."}, "notes": ["A carrier's mass is the harmonic mean over directions.", "The distance to the next band is the least at one k-point, among the states within 0.1 eV of the edge.", "Coordinates of k are in the reciprocal axes of the conventional cell.", "The remaining notes are on the crystal's structure and ground state.", "The gap of an oxide of Zn, Cd, In or tetravalent Sn in r²SCAN is often half the real one."], "caution": "Some of these results are doubtful; see the notes after them.", "structure": {"cell": {"a": 13.685, "b": 3.98, "c": 9.909, "beta": 130.98}, "sites": [["Cs", "4i", 0.1662, 0, 0.7687], ["Ba", "2a", 0, 0, 0], ["Cd", "4i", 0.3653, 0, 0.6312], ["O", "4i", 0.2199, 0, 0.3462], ["O", "4i", 0.4428, 0, 0.125]], "relaxed_in": "r²SCAN", "starting_structure": "a guess, made by putting other elements into another crystal's structure, and relaxing or resizing it with learned potentials"}, "values": {"electron_mass_mₑ": 0.43, "electron_masses_by_direction_mₑ": {"at 21° from [101]": 0.27, "at 2° from [10−1]": 0.59, "along b": 0.6}, "electron_density_of_states_mass_mₑ": 0.45, "effective_density_of_conduction_states_at_300_K_per_cm3": 7.5e+18, "conduction_bottom_at": "Γ", "distance_to_the_next_conduction_band_eV": 1.96, "hole_mass_mₑ": 3.3, "hole_masses_by_direction_mₑ": {"at 10° from c": 2.7, "along b": 2.7, "at 10° from the normal to the bc plane": 6.6}, "hole_density_of_states_mass_mₑ": 7.6, "effective_density_of_valence_states_at_300_K_per_cm3": 5.3e+20, "valence_top_at": "zone-boundary point k = (0.5, 0.5, 0)", "distance_to_the_next_valence_band_eV": 0.02}, "ground_state": {"method": "r²SCAN", "program": "dft", "energy_above_hull_meV_per_atom": 0, "magnetic_order": "none"}, "notes_on_the_results": {"notes": ["A check of the slopes at some points suggests that the interpolation makes the holes about 10% too heavy."]}, "run_times": {"this_property": ["r²SCAN single point with band energies (9 atoms, 48 k-points, bands at 85 k-points): 23 s on 4 vCPUs (Intel Xeon).", "r²SCAN single point with band energies, 4 runs (9 atoms, 48 k-points): from 9 s (bands at 301 k-points) to 19 s (bands at 269 k-points) on 16 vCPUs (Intel Xeon), summing to 53 s.", "BoltzTraP2, band interpolation and Boltzmann transport (9 atoms, 5 bands, 615 irreducible k-points): 9 s on 4 vCPUs (AMD EPYC).", "Together these used 16 vCPU-minutes."]}}